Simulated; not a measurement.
{"formula": "Eu3UO6", "space_group": "R-3", "property": "a calculation that gave no result", "of": {"calculation": "a Mössbauer calculation", "settings": {"element": "Eu"}}, "method": {"name": "a Mössbauer calculation, for the crystal as relaxed in r²SCAN", "program": "dft"}, "notes": ["The remaining notes are on the crystal's structure and ground state.", "r²SCAN can make the volume of a compound of divalent Eu 5% too small.", "A partly filled 5f shell has several states in r²SCAN, and a calculation can end in one that is up to 0.1 eV per atom above the lowest, with another gap and another ranking of the magnetic orders.", "The ground state's moments on uranium are the spins alone, without the orbital moments that spin–orbit coupling brings. The real moments on uranium, and their order, may be quite different, or they may vanish.", "r²SCAN can give a metal moments that are too large, or that the real one lacks, and can choose the wrong order."], "caution": "The crystal's structure or ground state is in some doubt; see the notes after the results.", "structure": {"cell": {"a": 9.955, "c": 11.733}, "sites": [["Eu", "18f", 0.0375, 0.2663, 0.2113], ["U", "3a", 0, 0, 0], ["U", "3b", 0, 0, 0.5], ["O", "18f", 0.0259, 0.1803, 0.8839], ["O", "18f", 0.0291, 0.2013, 0.4066]], "relaxed_in": "r²SCAN", "starting_structure": "a guess, made by putting other elements into another crystal's structure, and relaxing or resizing it with learned potentials"}, "ground_state": {"method": "r²SCAN", "program": "dft", "energy_above_hull_meV_per_atom": 0, "magnetic_order": "ferrimagnetic", "kind_of_order_is_decided_in_this_method": false}, "notes_on_the_results": {"notes": ["The electrons settled in another state when they were calculated again.", "The remaining notes are on the crystal's structure and ground state.", "Learned potentials relaxed some other structures of this formula and put them higher, and DFT didn't calculate them, so one may still be lower.", "The magnetic order is undecided, since the lowest states are too close to rank with confidence.", "r²SCAN puts europium's filled 4f states too high, which often closes a gap, and then makes its magnetic order unreliable. In that functional the crystal's electrons nearly fill whole bands, so the real one may well be a semiconductor. r²SCAN puts the filled 5f levels of uranium too high and the empty ones too low, which can close a gap, and then makes its magnetic order unreliable. Such salts are usually insulators, so the real crystal may well have a gap."]}, "run_times": {"this_calculation": ["r²SCAN single point with electric field gradients, 5 runs (20 atoms, spin-polarised): from 2.2 min (250 k-points) to 9.0 min (648 k-points) on 16 vCPUs, summing to 28 min."]}}